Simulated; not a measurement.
{"formula": "La10Tc2Br15", "space_group": "P-1", "property": "orbital make-up of the electronic states", "method": {"name": "r²SCAN+rVV10, with Löwdin's projections of the states", "program": "our DFT code", "known_error": "In our tests on 61 crystals, our DFT code and VASP agreed within 0.05 eV on a centre and 1 point on a share nine times in ten, but another choice of orbitals often changes a share by 10 to 60% of itself, and typically moves a centre by 0.1 eV, or by 0.3 for an early metal's d and 0.7 for a metal's p."}, "notes": ["Our DFT code projects the states on free atoms' orbitals, made orthogonal by Löwdin's method, and our own script averages over energy, so counts and shares are approximate.", "A shell's centre is the mean energy of the middle 80% of its filled states, over all its element's atoms, and its marks are the means around their 10% and 90% points. Its count includes its share of the bonds, so a formally empty shell has one too.", "Energies are from the valence-band top, and states are counted down to −12 eV, or −17 for La 5d and Br 4p. A shell may have gaps between its marks, so its centre is a mean and needn't be a level. Weight in a distant band can pull a mark far out, and the centre too.", "The shares of the highest filled and the lowest empty state are means over any states that are degenerate with them. Those within 0.3 eV can differ, since a flatter band nearby can outweigh that state.", "The rest of the states lies in shells that aren't named, such as most elements' outer s, or in no orbital, as between the atoms. Most metals' empty p shells aren't projected on, so their neighbours' counts and shares take in part of that weight.", "The d shell of La is wide enough to take in part of the neighbours' states, so its weight in the filled states can be too high.", "The f shell of La is empty in the free atom, so its count is mixed in from other states, and its weight in the filled states depends much on the projection.", "r²SCAN puts the empty f levels of La too low, so their share of the lowest empty states can be too high.", "These states are calculated without spin–orbit coupling, which would split Br 4p.", "The remaining notes are on the crystal's structure and ground state.", "r²SCAN+rVV10 can choose the wrong magnetic order, or give one to a crystal that really has none."], "caution": "The crystal's structure or ground state is in some doubt; see the notes after the results.", "structure": {"cell": {"a": 9.394, "b": 10.622, "c": 11.232, "alpha": 89.79, "beta": 67.72, "gamma": 68.08}, "sites": [["La", "2i", 0.1748, 0.4424, 0.2838], ["La", "2i", 0.2532, 0.095, 0.0533], ["La", "2i", 0.3326, 0.7422, 0.8124], ["La", "2i", 0.4134, 0.043, 0.3291], ["La", "2i", 0.4803, 0.6997, 0.0904], ["Tc", "2i", 0.482, 0.1996, 0.1176], ["Br", "1a", 0, 0, 0], ["Br", "2i", 0.0728, 0.6434, 0.768], ["Br", "2i", 0.1146, 0.2954, 0.516], ["Br", "2i", 0.1662, 0.945, 0.2906], ["Br", "2i", 0.2239, 0.5964, 0.0517], ["Br", "2i", 0.2859, 0.2382, 0.8114], ["Br", "2i", 0.3544, 0.8929, 0.5793], ["Br", "2i", 0.4024, 0.5476, 0.3419]], "relaxed_in": "r²SCAN+rVV10", "starting_structure": "a guess, made by putting other elements into another crystal's structure, and relaxing or resizing it with learned potentials"}, "values": {"filled_shells": {"La 5d": {"electrons_per_atom": 1.9, "centre_eV": -3.07, "lower_mark_eV": -6.8, "upper_mark_eV": -0.2}, "La 4f": {"electrons_per_atom": 0.2, "centre_eV": -2.53, "lower_mark_eV": -5.0, "upper_mark_eV": -0.5}, "Tc 4d": {"electrons_per_atom": 6.2, "centre_eV": -2.04, "lower_mark_eV": -2.7, "upper_mark_eV": -1.4}, "Br 4p": {"electrons_per_atom": 5.3, "centre_eV": -4.99, "lower_mark_eV": -5.8, "upper_mark_eV": -4.3}}, "shares_within_0.3_eV_of_the_valence_band_top_percent": {"La 5d": 73, "La 4f": 6, "Br 4p": 6, "Tc 4d": 3, "the rest": 13}, "shares_within_0.3_eV_of_the_conduction_band_bottom_percent": {"La 5d": 72, "La 4f": 10, "Br 4p": 5, "Tc 4d": 3, "the rest": 10}, "shares_of_the_highest_filled_state_percent": {"La 5d": 70, "La 4f": 9, "Br 4p": 7, "Tc 4d": 4, "the rest": 11}, "shares_of_the_lowest_empty_state_percent": {"La 5d": 79, "La 4f": 6, "Br 4p": 4, "Tc 4d": 2, "the rest": 9}, "other_spins_edge_below_the_valence_band_top_eV": 0.06, "other_spins_edge_above_the_conduction_band_bottom_eV": 0.02, "top_and_bottom_have_opposite_spins": false}, "ground_state": {"method": "r²SCAN+rVV10", "program": "our DFT code", "energy_above_hull_meV_per_atom": 0, "magnetic_order": "ferromagnetic", "kind_of_order_is_decided_in_this_method": false}, "notes_on_the_results": {"notes": ["The remaining notes are on the crystal's structure and ground state.", "The magnetic order is undecided, since a rougher run with opposed spins, which are slight within the atomic spheres, ended near or below parallel spins and wasn't followed up.", "In r²SCAN+rVV10, a gap as narrow as this crystal's is often half the real one, or less."]}, "run_times": {"this_property": ["Our DFT code, r²SCAN+rVV10 single point with density of states (27 atoms, 36 k-points, 252-point k-mesh for the density of states, spin-polarised): 12 min on 16 vCPUs (Intel Xeon)."]}}